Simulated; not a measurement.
{"material": "I-4 InPS₄(100) on R-3c Ba₃W₂O₉(11-20)", "family": "junctions of semiconductors and insulators", "design": {"substrate": "Ba3W2O9", "film": "InPS4", "fit": 1}, "method": "One abrupt interface between two stoichiometric slabs in vacuum, at 0 K, with the film strained to the substrate. Indices are on the axes of each space group's standard setting. Each crystal was relaxed beforehand in r²SCAN+rVV10 in VASP. The learned potential PET-MAD ranked its faces and endings, and with D3 chose the arrangement, and but for magnetic metals and some other magnets set the film's thinning and inner displacements and each slab's far face, which DFT holds as they are. r²SCAN+rVV10 in our DFT code (PAW, 480 eV, dipole correction) relaxed up to 6 Å on each side of the interface, and the same atoms of each slab alone, for up to three pairs of endings. The values are those of the pair with the highest work of separation less the cost of its two cuts, which is the potential's less what the bare slabs gain in DFT. Band edges are those of the unstrained bulk crystals in HSE06, plus any spin–orbit shift from r²SCAN in VASP, lined up by the atoms' potentials in each slab's middle, and followed to the interface along any field there.", "check_against_measurements": {"summary": "The valence offsets were compared with published measurements on 103 pairs, whatever face was measured, and the conduction offsets on 40, many of them derived from measured gaps. They were 0.91 and 0.93 eV off (root mean square). Half of the valence offsets were within 0.38 eV, but 19 missed by over 1 eV, and the worst by 3.9 eV. Sorted afterwards, those with a face that is said to be made neutral by a partly filled plane, or with a warning of a field, did no better than predicting no change, and those with a gap of over 6 eV were about 1.2 eV off. The work and the dipole are unchecked. About a fifth of the library was added after this comparison: most of its magnets, ordered alloys and semimetals, every crystal of over 24 atoms, and those with Pr, Nd or a noble gas.", "properties": {"valence offset": {"bar": "missed, with a mean error in a change of 0.92 eV, against a bar of 0.35 and 1.76 for predicting no change", "least_change_taken_as_resolved": "0.95 eV"}, "conduction offset": {"bar": "missed, with a mean error in a change of 0.70 eV, against a bar of 0.35 and 1.42 for predicting no change", "least_change_taken_as_resolved": "0.95 eV"}}}, "known_limit": "Our DFT code often warns that a k-mesh, which is shifted off Γ, lacks the crystal's symmetry. For 107 bulk crystals with that warning, the HSE06 gaps were within 0.1 eV of VASP's. Its effect on the slabs is untested.", "warnings": ["Only those faces of Ba₃W₂O₉ that have small cells were tried, so it may have one of lower energy.", "Nothing tests how far the two crystals would react in time, or whether this interface could be grown. Other faces, endings or oxygen contents can give very different values."], "caution": "Some of these results are doubtful; see the notes after them.", "substrate": {"formula": "Ba3W2O9", "space_group": "R-3c", "lattice_lengths_A": [10.1, 10.1, 13.839], "face": "(11-20)", "cells_in_the_ending": 1, "outer_planes_before_relaxing": "Ba₃O₃, O₆ at 0.9 Å, W₄ at 1.7 Å, O₆ at 2.5 Å", "on_the_relaxed_bare_face": "each element's outermost atom lies at a depth of 0.0 Å for O, 0.2 Å for Ba and 1.5 Å for W", "hse06_gap_eV": 4.92, "r2scan_rvv10_gap_without_spin_orbit_coupling_eV": 3.89, "spin_orbit_coupling_included": true, "bare_ionisation_energy_eV": 5.4, "bare_electron_affinity_eV": 0.48}, "film": {"formula": "InPS4", "space_group": "I-4", "lattice_lengths_A": [5.637, 5.637, 9.058], "face": "(100)", "cells_in_the_ending": 1, "outer_planes_before_relaxing": "S₂, InP at 1.3 Å, S₂ at 2.6 Å, S₂ at 2.9 Å (the cut goes through a plane of S₃, and leaves it partly filled, with S₂)", "on_the_relaxed_bare_face": "each element's outermost atom lies at a depth of 0.0 Å for S, 1.2 Å for P and 1.8 Å for In", "note": "The lattice lengths are the unstrained crystal's, and the bare levels the strained film's.", "hse06_gap_eV": 3.47, "r2scan_rvv10_gap_without_spin_orbit_coupling_eV": 2.81, "spin_orbit_coupling_included": true, "bare_ionisation_energy_eV": 7.09, "bare_electron_affinity_eV": 3.62}, "fit": "3 cells of InPS₄(100) on 2 of Ba₃W₂O₉(11-20), with [011] along [1-102], in 161.4 Å² and 350 atoms; the film is strained by +3.5% and +1.8% in the plane and −1.6% along its normal", "values": {"valence_offset_eV": -1.4, "conduction_offset_eV": -2.86, "work_of_separation_J_per_m2": 0.23, "shortest_distance_across_A": 3.0, "interface_dipole_eV": 0.29, "alignment": "staggered (type II), with the lower conduction edge in InPS₄ and the higher valence edge in Ba₃W₂O₉"}, "standard_errors": {}, "definitions": {"valence_offset_eV": "The film's valence edge less the substrate's.", "conduction_offset_eV": "The film's conduction edge less the substrate's.", "work_of_separation_J_per_m2": "The energy to part the interface into two relaxed slabs, with the film still strained.", "shortest_distance_across_A": "The shortest distance between an atom of the substrate and one of the film.", "interface_dipole_eV": "How far joining raises the film's levels against the substrate's, from where a common vacuum level puts them."}, "search": ["the learned potential PET-MAD, with D3's dispersion, relaxed 32 placings, and has a work of separation of 0.34 J/m² for this one", "Ba₃W₂O₉ ends, before relaxing and in one cell of its face, in Ba₃O₃, O₆ at 0.9 Å, W₄ at 1.7 Å, O₆ at 2.5 Å", "InPS₄ ends, before relaxing and in one cell of its face, in S₂, InP at 1.3 Å, S₂ at 2.6 Å, S₂ at 2.9 Å (the cut goes through a plane of S₃, and leaves it partly filled, with S₂)"], "other_endings": [], "bonding": "shortest distance across 3.00 Å (S–O, the film's atom first); contacts within 1.17 times their covalent radii and 0.7 Å of both atoms' shortest: S–Ba 5.6 per nm² at 3.35–3.64 Å", "structure": {"cell_A": [[1.151, 10.854, 0.0], [-14.871, 0.0, 0.0], [0.0, 0.0, 53.76]], "symbols": "Ba Ba Ba O O O O O O O O O W W W W O O O O O O O O O Ba Ba Ba Ba Ba Ba O O O O O O O O O W W W W O O O O O O O O O Ba Ba Ba Ba Ba Ba O O O O O O O O O W W W W O O O O O O O O O Ba Ba Ba Ba Ba Ba O O O O O O O O O W W W W O O O O O O O O O Ba Ba Ba Ba Ba Ba O O O O O O O O O W W W W O O O O O O O O O Ba Ba Ba Ba Ba Ba O O O O O O O O O W W W W O O O O O O O O O Ba Ba Ba Ba Ba Ba O O O O O O O O O W W W W O O O O O O O O O Ba Ba Ba Ba Ba Ba O O O O O O O O O W W W W O O O O O O O O O Ba Ba Ba S S In P S S S S In P S S S S In P S S S S In P S S S S In P S S S S In P S S S S In P S S S S In P S S S S In P S S S S In P S S S S In P S S S S In P S S S S In P S S S S In P S S S S In P S S S S In P S S S S In P S S S S In P S S S S In P S S S S In P S S S S In P S S", "substrate_atoms": 224, "positions_from_the_learned_potential_A": [[-5.29, 2.72, 7.17], [0.4, 9.9, 7.15], [-2.38, 6.38, 7.15], [-0.18, 4.43, 6.99], [-2.97, 1.0, 6.99], [-4.71, 8.14, 7.09], [0.19, 7.28, 7.74], [-2.18, 9.0, 7.74], [-4.91, 5.45, 7.75], [-4.51, 10.83, 7.75], [-2.6, 3.54, 7.94], [-0.54, 1.89, 7.94], [-0.68, 3.84, 8.59], [-5.62, 6.96, 8.47], [-2.47, 1.58, 8.59], [-3.81, 9.32, 8.47], [-3.7, 7.34, 9.25], [-5.73, 8.93, 9.25], [-1.28, 5.36, 9.42], [-1.86, 0.06, 9.41], [-6.5, 3.58, 9.42], [-4.08, 1.84, 9.43], [-1.57, 2.71, 10.12], [-6.07, 6.41, 10.14], [-3.36, 9.87, 10.15], [-6.76, 0.91, 10.28], [-3.81, 4.52, 10.28], [-0.99, 8.14, 10.31], [-4.71, 8.14, 11.92], [-0.12, 4.5, 11.97], [-3.02, 0.92, 11.97], [0.4, 9.89, 12.0], [-2.39, 6.39, 12.0], [-5.29, 2.71, 12.16], [-0.35, 1.84, 12.81], [-2.79, 3.59, 12.81], [-5.56, 0.07, 12.82], [-5.02, 5.35, 12.82], [-2.0, 8.93, 12.9], [0.0, 7.35, 12.9], [-0.09, 9.29, 13.64], [-6.2, 1.56, 13.64], [-1.9, 6.99, 13.64], [-4.38, 3.86, 13.64], [-4.29, 1.92, 14.37], [-6.29, 3.51, 14.37], [-0.72, 10.78, 14.45], [-1.27, 5.5, 14.45], [-5.93, 9.02, 14.46], [-3.5, 7.26, 14.46], [-1.0, 8.14, 15.11], [-6.68, 0.96, 15.28], [-3.89, 4.46, 15.28], [-6.17, 6.35, 15.3], [-3.26, 9.93, 15.3], [-1.57, 2.71, 15.35], [-5.29, 2.71, 16.97], [0.46, 9.93, 17.02], [-2.45, 6.35, 17.02], [-0.18, 4.46, 17.05], [-2.97, 0.96, 17.05], [-4.71, 8.14, 17.21], [0.22, 7.26, 17.86], [-2.21, 9.02, 17.86], [-4.99, 5.5, 17.87], [-4.44, 10.78, 17.87], [-2.57, 3.51, 17.95], [-0.57, 1.92, 17.95], [-0.66, 3.86, 18.69], [-5.62, 6.99, 18.69], [-2.48, 1.56, 18.69], [-3.81, 9.29, 18.69], [-3.71, 7.35, 19.42], [-5.71, 8.93, 19.42], [-1.3, 5.35, 19.5], [-1.84, 0.07, 19.5], [-6.51, 3.59, 19.51], [-4.07, 1.84, 19.51], [-1.57, 2.71, 20.16], [-6.11, 6.39, 20.33], [-3.32, 9.89, 20.33], [-6.74, 0.92, 20.35], [-3.84, 4.5, 20.35], [-1.0, 8.14, 20.4], [-4.71, 8.15, 22.04], [-0.1, 4.51, 22.07], [-3.05, 0.91, 22.07], [0.37, 9.83, 22.13], [-2.36, 6.38, 22.16], [-5.28, 2.7, 22.19], [-0.37, 1.83, 22.89], [-2.79, 3.58, 22.93], [-5.58, 0.04, 22.9], [-5.01, 5.35, 22.91], [-2.01, 8.9, 23.01], [0.01, 7.32, 23.06], [-0.1, 9.29, 23.81], [-6.2, 1.55, 23.73], [-1.9, 6.95, 23.83], [-4.42, 3.83, 23.74], [-4.29, 1.87, 24.38], [-6.34, 3.51, 24.35], [-0.79, 10.83, 24.48], [-1.21, 5.44, 24.57], [-5.91, 8.99, 24.59], [-3.54, 7.27, 24.56], [-1.04, 8.16, 25.2], [-6.76, 0.98, 25.31], [-3.94, 4.4, 25.36], [-6.11, 6.39, 25.21], [-3.28, 9.88, 25.24], [-1.58, 2.74, 25.2], [-12.72, 2.72, 7.17], [-7.03, 9.9, 7.15], [-9.82, 6.38, 7.15], [-7.62, 4.43, 6.99], [-10.41, 1.0, 6.99], [-12.15, 8.14, 7.09], [-7.24, 7.28, 7.74], [-9.61, 9.0, 7.74], [-12.35, 5.45, 7.75], [-11.94, 10.83, 7.75], [-10.04, 3.54, 7.94], [-7.97, 1.89, 7.94], [-8.11, 3.84, 8.59], [-13.05, 6.96, 8.47], [-9.9, 1.58, 8.59], [-11.24, 9.32, 8.47], [-11.13, 7.34, 9.25], [-13.16, 8.93, 9.25], [-8.71, 5.36, 9.42], [-9.29, 0.06, 9.41], [-13.93, 3.58, 9.42], [-11.51, 1.84, 9.43], [-9.0, 2.71, 10.12], [-13.5, 6.41, 10.14], [-10.79, 9.87, 10.15], [-14.2, 0.91, 10.28], [-11.25, 4.52, 10.28], [-8.43, 8.14, 10.31], [-12.15, 8.14, 11.92], [-7.55, 4.5, 11.97], [-10.46, 0.92, 11.97], [-7.04, 9.89, 12.0], [-9.83, 6.39, 12.0], [-12.72, 2.71, 12.16], [-7.79, 1.84, 12.81], [-10.22, 3.59, 12.81], [-13.0, 0.07, 12.82], [-12.45, 5.35, 12.82], [-9.43, 8.93, 12.9], [-7.43, 7.35, 12.9], [-7.52, 9.29, 13.64], [-13.63, 1.56, 13.64], [-9.34, 6.99, 13.64], [-11.82, 3.86, 13.64], [-11.72, 1.92, 14.37], [-13.73, 3.51, 14.37], [-8.16, 10.78, 14.45], [-8.7, 5.5, 14.45], [-13.37, 9.02, 14.46], [-10.93, 7.26, 14.46], [-8.43, 8.14, 15.11], [-14.12, 0.96, 15.28], [-11.33, 4.46, 15.28], [-13.6, 6.35, 15.3], [-10.7, 9.93, 15.3], [-9.01, 2.71, 15.35], [-12.72, 2.71, 16.97], [-6.98, 9.93, 17.02], [-9.88, 6.35, 17.02], [-7.61, 4.46, 17.05], [-10.4, 0.96, 17.05], [-12.15, 8.14, 17.21], [-7.21, 7.26, 17.86], [-9.65, 9.02, 17.86], [-12.42, 5.5, 17.87], [-11.88, 10.78, 17.87], [-10.01, 3.51, 17.95], [-8.01, 1.92, 17.95], [-8.1, 3.86, 18.69], [-13.06, 6.99, 18.69], [-9.92, 1.56, 18.69], [-11.24, 9.29, 18.69], [-11.15, 7.35, 19.42], [-13.15, 8.93, 19.42], [-8.73, 5.35, 19.5], [-9.28, 0.07, 19.5], [-13.94, 3.59, 19.51], [-11.51, 1.84, 19.51], [-9.01, 2.71, 20.16], [-13.54, 6.39, 20.33], [-10.75, 9.89, 20.33], [-14.18, 0.92, 20.35], [-11.27, 4.5, 20.35], [-8.43, 8.14, 20.4], [-12.15, 8.13, 22.03], [-7.54, 4.5, 22.07], [-10.48, 0.91, 22.08], [-7.08, 9.86, 22.17], [-9.77, 6.4, 22.14], [-12.74, 2.68, 22.19], [-7.78, 1.82, 22.85], [-10.22, 3.57, 22.89], [-13.02, 0.05, 22.91], [-12.44, 5.33, 22.85], [-9.44, 8.92, 23.04], [-7.42, 7.34, 23.06], [-7.54, 9.31, 23.85], [-13.64, 1.56, 23.74], [-9.33, 6.95, 23.82], [-11.84, 3.83, 23.71], [-11.71, 1.89, 24.38], [-13.77, 3.52, 24.36], [-8.25, 10.82, 24.56], [-8.65, 5.44, 24.55], [-13.34, 8.99, 24.56], [-10.98, 7.27, 24.5], [-8.46, 8.13, 25.22], [-14.15, 0.99, 25.34], [-11.38, 4.46, 25.3], [-13.51, 6.37, 25.24], [-10.77, 9.88, 25.2], [-9.0, 2.71, 25.23], [-12.65, 8.82, 46.77], [-11.74, 5.64, 46.5], [0.83, 9.84, 45.0], [-12.4, 7.22, 45.52], [0.57, 7.09, 44.62], [-11.11, 7.7, 43.99], [-13.52, 3.35, 44.12], [-2.74, 3.71, 43.9], [-14.24, 5.32, 42.78], [-13.35, 1.77, 42.81], [-0.16, 1.83, 41.64], [-1.48, 5.58, 41.48], [-12.98, 8.79, 41.34], [-12.4, 5.55, 41.11], [-13.66, 10.81, 40.03], [-12.76, 7.24, 40.02], [0.38, 7.22, 38.93], [-11.2, 7.39, 38.71], [-13.55, 3.36, 38.57], [-2.68, 3.74, 38.34], [-14.23, 5.38, 37.25], [-13.34, 1.81, 37.25], [-0.19, 1.79, 36.15], [-1.48, 5.58, 35.93], [-12.98, 8.79, 35.8], [-12.4, 5.55, 35.56], [-13.66, 10.81, 34.48], [-12.76, 7.24, 34.47], [0.38, 7.22, 33.38], [-11.19, 7.41, 33.16], [-13.5, 3.36, 32.94], [-2.66, 3.77, 32.8], [0.57, 5.37, 31.73], [-13.34, 1.78, 31.64], [-0.19, 1.75, 30.54], [-1.48, 5.55, 30.31], [-12.65, 8.97, 30.45], [-12.5, 5.71, 29.93], [0.39, 10.29, 29.55], [-12.88, 7.54, 28.98], [0.28, 7.73, 28.04], [-11.28, 7.59, 27.68], [-3.5, 1.59, 46.77], [-1.44, 9.26, 46.5], [-4.9, 2.61, 45.0], [-2.11, 10.83, 45.52], [-4.0, 10.71, 44.62], [-1.96, 0.47, 43.99], [-3.22, 6.96, 44.12], [-7.32, 7.33, 43.9], [-3.95, 8.94, 42.78], [-3.05, 5.39, 42.81], [-4.74, 5.44, 41.64], [-6.05, 9.2, 41.48], [-3.83, 1.55, 41.34], [-2.11, 9.16, 41.11], [-4.51, 3.57, 40.03], [-3.62, 0.0, 40.02], [-4.19, 10.83, 38.93], [-2.05, 0.15, 38.71], [-3.26, 6.98, 38.57], [-7.26, 7.35, 38.34], [-3.94, 9.0, 37.25], [-3.04, 5.43, 37.25], [-4.77, 5.41, 36.15], [-6.05, 9.2, 35.93], [-3.83, 1.55, 35.8], [-2.11, 9.16, 35.56], [-4.51, 3.57, 34.48], [-3.62, 0.0, 34.47], [-4.19, 10.83, 33.38], [-2.04, 0.17, 33.16], [-3.23, 6.97, 32.91], [-7.24, 7.39, 32.79], [-4.0, 9.0, 31.72], [-3.06, 5.38, 31.62], [-4.77, 5.34, 30.5], [-6.06, 9.17, 30.31], [-3.47, 1.75, 30.43], [-2.2, 9.33, 29.91], [-5.32, 3.02, 29.47], [-3.7, 0.31, 28.97], [-5.41, 0.53, 28.02], [-2.1, 0.34, 27.66], [-8.08, 5.21, 46.77], [-7.17, 2.02, 46.5], [-9.47, 6.22, 45.0], [-7.83, 3.6, 45.52], [-9.73, 3.48, 44.62], [-6.54, 4.09, 43.99], [-7.8, 10.58, 44.12], [-13.04, 0.09, 43.9], [-9.67, 1.7, 42.78], [-7.63, 9.0, 42.81], [-9.31, 9.06, 41.64], [-11.77, 1.96, 41.48], [-8.4, 5.17, 41.34], [-7.83, 1.93, 41.11], [-9.08, 7.19, 40.03], [-8.19, 3.62, 40.02], [-9.92, 3.6, 38.93], [-6.62, 3.77, 38.71], [-7.83, 10.6, 38.57], [-12.98, 0.12, 38.34], [-9.66, 1.76, 37.25], [-7.62, 9.05, 37.25], [-9.34, 9.03, 36.15], [-11.77, 1.96, 35.93], [-8.4, 5.17, 35.8], [-7.83, 1.93, 35.56], [-9.08, 7.19, 34.48], [-8.19, 3.62, 34.47], [-9.92, 3.6, 33.38], [-6.62, 3.79, 33.16], [-7.78, 10.6, 32.92], [-12.96, 0.15, 32.8], [-9.71, 1.77, 31.71], [-7.63, 9.01, 31.62], [-9.35, 8.97, 30.52], [-11.78, 1.94, 30.31], [-8.04, 5.37, 30.42], [-7.91, 2.1, 29.9], [-9.92, 6.64, 29.56], [-8.28, 3.94, 28.96], [-10.01, 4.13, 28.04], [-6.7, 3.98, 27.62]], "relaxed_positions_A": [[-5.29, 2.72, 7.17], [0.4, 9.9, 7.15], [-2.38, 6.38, 7.15], [-0.18, 4.43, 6.99], [-2.97, 1.0, 6.99], [-4.71, 8.14, 7.09], [0.19, 7.28, 7.74], [-2.18, 9.0, 7.74], [-4.91, 5.45, 7.75], [-4.51, 10.83, 7.75], [-2.6, 3.54, 7.94], [-0.54, 1.89, 7.94], [-0.68, 3.84, 8.59], [-5.62, 6.96, 8.47], [-2.47, 1.58, 8.59], [-3.81, 9.32, 8.47], [-3.7, 7.34, 9.25], [-5.73, 8.93, 9.25], [-1.28, 5.36, 9.42], [-1.86, 0.06, 9.41], [-6.5, 3.58, 9.42], [-4.08, 1.84, 9.43], [-1.57, 2.71, 10.12], [-6.07, 6.41, 10.14], [-3.36, 9.87, 10.15], [-6.76, 0.91, 10.28], [-3.81, 4.52, 10.28], [-0.99, 8.14, 10.31], [-4.71, 8.14, 11.92], [-0.12, 4.5, 11.97], [-3.02, 0.92, 11.97], [0.4, 9.89, 12.0], [-2.39, 6.39, 12.0], [-5.29, 2.71, 12.16], [-0.35, 1.84, 12.81], [-2.79, 3.59, 12.81], [-5.56, 0.07, 12.82], [-5.02, 5.35, 12.82], [-2.0, 8.93, 12.9], [0.0, 7.35, 12.9], [-0.09, 9.29, 13.64], [-6.2, 1.56, 13.64], [-1.9, 6.99, 13.64], [-4.38, 3.86, 13.64], [-4.29, 1.92, 14.37], [-6.29, 3.51, 14.37], [-0.72, 10.78, 14.45], [-1.27, 5.5, 14.45], [-5.93, 9.02, 14.46], [-3.5, 7.26, 14.46], [-1.0, 8.14, 15.11], [-6.68, 0.96, 15.28], [-3.89, 4.46, 15.28], [-6.17, 6.35, 15.3], [-3.26, 9.93, 15.3], [-1.57, 2.71, 15.35], [-5.29, 2.71, 16.97], [0.46, 9.93, 17.02], [-2.45, 6.35, 17.02], [-0.18, 4.46, 17.05], [-2.97, 0.96, 17.05], [-4.71, 8.14, 17.21], [0.22, 7.26, 17.86], [-2.21, 9.02, 17.86], [-4.99, 5.5, 17.87], [-4.44, 10.78, 17.87], [-2.57, 3.51, 17.95], [-0.57, 1.92, 17.95], [-0.66, 3.86, 18.69], [-5.62, 6.99, 18.69], [-2.48, 1.56, 18.69], [-3.81, 9.29, 18.69], [-3.71, 7.35, 19.42], [-5.71, 8.93, 19.42], [-1.3, 5.35, 19.5], [-1.84, 0.07, 19.5], [-6.51, 3.59, 19.51], [-4.07, 1.84, 19.51], [-1.57, 2.71, 20.16], [-6.11, 6.39, 20.33], [-3.32, 9.89, 20.33], [-6.74, 0.92, 20.35], [-3.84, 4.5, 20.35], [-1.0, 8.14, 20.4], [-4.71, 8.14, 22.01], [-0.11, 4.53, 22.03], [-3.03, 0.9, 22.04], [0.37, 9.84, 22.16], [-2.36, 6.39, 22.17], [-5.28, 2.72, 22.22], [-0.37, 1.83, 22.9], [-2.81, 3.59, 22.94], [-5.58, 0.05, 22.91], [-5.01, 5.37, 22.94], [-2.01, 8.92, 23.03], [0.02, 7.33, 23.07], [-0.09, 9.31, 23.83], [-6.18, 1.56, 23.74], [-1.91, 6.95, 23.84], [-4.42, 3.85, 23.75], [-4.29, 1.88, 24.41], [-6.34, 3.53, 24.39], [-0.78, 10.84, 24.52], [-1.22, 5.45, 24.59], [-5.92, 9.01, 24.6], [-3.54, 7.27, 24.58], [-1.03, 8.16, 25.21], [-6.74, 1.0, 25.33], [-3.95, 4.4, 25.39], [-6.11, 6.42, 25.19], [-3.3, 9.87, 25.17], [-1.57, 2.77, 25.16], [-12.72, 2.72, 7.17], [-7.03, 9.9, 7.15], [-9.82, 6.38, 7.15], [-7.62, 4.43, 6.99], [-10.41, 1.0, 6.99], [-12.15, 8.14, 7.09], [-7.24, 7.28, 7.74], [-9.61, 9.0, 7.74], [-12.35, 5.45, 7.75], [-11.94, 10.83, 7.75], [-10.04, 3.54, 7.94], [-7.97, 1.89, 7.94], [-8.11, 3.84, 8.59], [-13.05, 6.96, 8.47], [-9.9, 1.58, 8.59], [-11.24, 9.32, 8.47], [-11.13, 7.34, 9.25], [-13.16, 8.93, 9.25], [-8.71, 5.36, 9.42], [-9.29, 0.06, 9.41], [-13.93, 3.58, 9.42], [-11.51, 1.84, 9.43], [-9.0, 2.71, 10.12], [-13.5, 6.41, 10.14], [-10.79, 9.87, 10.15], [-14.2, 0.91, 10.28], [-11.25, 4.52, 10.28], [-8.43, 8.14, 10.31], [-12.15, 8.14, 11.92], [-7.55, 4.5, 11.97], [-10.46, 0.92, 11.97], [-7.04, 9.89, 12.0], [-9.83, 6.39, 12.0], [-12.72, 2.71, 12.16], [-7.79, 1.84, 12.81], [-10.22, 3.59, 12.81], [-13.0, 0.07, 12.82], [-12.45, 5.35, 12.82], [-9.43, 8.93, 12.9], [-7.43, 7.35, 12.9], [-7.52, 9.29, 13.64], [-13.63, 1.56, 13.64], [-9.34, 6.99, 13.64], [-11.82, 3.86, 13.64], [-11.72, 1.92, 14.37], [-13.73, 3.51, 14.37], [-8.16, 10.78, 14.45], [-8.7, 5.5, 14.45], [-13.37, 9.02, 14.46], [-10.93, 7.26, 14.46], [-8.43, 8.14, 15.11], [-14.12, 0.96, 15.28], [-11.33, 4.46, 15.28], [-13.6, 6.35, 15.3], [-10.7, 9.93, 15.3], [-9.01, 2.71, 15.35], [-12.72, 2.71, 16.97], [-6.98, 9.93, 17.02], [-9.88, 6.35, 17.02], [-7.61, 4.46, 17.05], [-10.4, 0.96, 17.05], [-12.15, 8.14, 17.21], [-7.21, 7.26, 17.86], [-9.65, 9.02, 17.86], [-12.42, 5.5, 17.87], [-11.88, 10.78, 17.87], [-10.01, 3.51, 17.95], [-8.01, 1.92, 17.95], [-8.1, 3.86, 18.69], [-13.06, 6.99, 18.69], [-9.92, 1.56, 18.69], [-11.24, 9.29, 18.69], [-11.15, 7.35, 19.42], [-13.15, 8.93, 19.42], [-8.73, 5.35, 19.5], [-9.28, 0.07, 19.5], [-13.94, 3.59, 19.51], [-11.51, 1.84, 19.51], [-9.01, 2.71, 20.16], [-13.54, 6.39, 20.33], [-10.75, 9.89, 20.33], [-14.18, 0.92, 20.35], [-11.27, 4.5, 20.35], [-8.43, 8.14, 20.4], [-12.15, 8.14, 22.01], [-7.55, 4.52, 22.04], [-10.48, 0.89, 22.03], [-7.07, 9.86, 22.18], [-9.78, 6.4, 22.17], [-12.74, 2.7, 22.21], [-7.77, 1.83, 22.87], [-10.22, 3.58, 22.9], [-13.03, 0.06, 22.92], [-12.44, 5.34, 22.87], [-9.45, 8.94, 23.06], [-7.42, 7.35, 23.08], [-7.54, 9.32, 23.85], [-13.64, 1.58, 23.75], [-9.34, 6.96, 23.84], [-11.84, 3.83, 23.72], [-11.71, 1.89, 24.4], [-13.78, 3.53, 24.38], [-8.24, 10.83, 24.57], [-8.66, 5.45, 24.59], [-13.35, 9.01, 24.6], [-10.98, 7.28, 24.55], [-8.45, 8.14, 25.24], [-14.15, 1.0, 25.36], [-11.39, 4.45, 25.32], [-13.53, 6.35, 25.16], [-10.76, 9.92, 25.17], [-9.01, 2.69, 25.14], [-12.64, 8.82, 46.75], [-11.73, 5.64, 46.47], [0.84, 9.84, 44.97], [-12.4, 7.21, 45.49], [0.58, 7.09, 44.59], [-11.1, 7.7, 43.96], [-13.51, 3.34, 44.09], [-2.73, 3.71, 43.87], [-14.23, 5.32, 42.75], [-13.34, 1.76, 42.78], [-0.15, 1.82, 41.62], [-1.47, 5.58, 41.45], [-12.97, 8.79, 41.32], [-12.4, 5.54, 41.08], [-13.65, 10.8, 40.0], [-12.76, 7.23, 39.99], [0.39, 7.21, 38.9], [-11.19, 7.38, 38.68], [-13.54, 3.36, 38.54], [-2.67, 3.73, 38.31], [-14.22, 5.38, 37.23], [-13.33, 1.81, 37.22], [-0.19, 1.79, 36.12], [-1.47, 5.58, 35.9], [-12.97, 8.79, 35.77], [-12.4, 5.54, 35.54], [-13.65, 10.8, 34.45], [-12.76, 7.23, 34.45], [0.39, 7.21, 33.35], [-11.18, 7.4, 33.13], [-13.5, 3.35, 32.92], [-2.64, 3.77, 32.81], [0.6, 5.36, 31.68], [-13.35, 1.76, 31.61], [-0.19, 1.69, 30.51], [-1.47, 5.53, 30.29], [-12.67, 8.96, 30.48], [-12.49, 5.68, 29.9], [0.45, 10.22, 29.37], [-12.87, 7.54, 28.99], [0.3, 7.8, 28.01], [-11.29, 7.61, 27.66], [-3.49, 1.58, 46.75], [-1.43, 9.25, 46.47], [-4.89, 2.6, 44.97], [-2.1, 10.83, 45.49], [-4.0, 10.71, 44.59], [-1.96, 0.47, 43.96], [-3.22, 6.96, 44.09], [-7.31, 7.32, 43.87], [-3.94, 8.94, 42.75], [-3.04, 5.38, 42.78], [-4.73, 5.44, 41.62], [-6.04, 9.19, 41.45], [-3.82, 1.55, 41.32], [-2.1, 9.16, 41.08], [-4.5, 3.57, 40.0], [-3.61, -0.0, 39.99], [-4.18, 10.83, 38.9], [-2.04, 0.15, 38.68], [-3.25, 6.98, 38.54], [-7.25, 7.35, 38.31], [-3.93, 8.99, 37.23], [-3.03, 5.43, 37.22], [-4.76, 5.41, 36.12], [-6.04, 9.19, 35.9], [-3.82, 1.55, 35.77], [-2.1, 9.16, 35.54], [-4.5, 3.57, 34.45], [-3.61, -0.0, 34.45], [-4.18, 10.83, 33.35], [-2.04, 0.16, 33.13], [-3.22, 6.97, 32.9], [-7.21, 7.39, 32.81], [-3.98, 8.99, 31.67], [-3.06, 5.38, 31.59], [-4.75, 5.3, 30.47], [-6.05, 9.15, 30.29], [-3.5, 1.74, 30.45], [-2.19, 9.31, 29.89], [-5.26, 2.98, 29.31], [-3.7, 0.32, 28.98], [-5.4, 0.58, 27.98], [-2.13, 0.36, 27.63], [-8.07, 5.2, 46.75], [-7.16, 2.02, 46.47], [-9.46, 6.22, 44.97], [-7.82, 3.6, 45.49], [-9.72, 3.47, 44.59], [-6.53, 4.08, 43.96], [-7.79, 10.58, 44.09], [-13.03, 0.09, 43.87], [-9.66, 1.7, 42.75], [-7.62, 9.0, 42.78], [-9.3, 9.06, 41.62], [-11.76, 1.96, 41.45], [-8.4, 5.17, 41.32], [-7.82, 1.92, 41.08], [-9.08, 7.19, 40.0], [-8.18, 3.62, 39.99], [-9.91, 3.6, 38.9], [-6.62, 3.77, 38.68], [-7.82, 10.6, 38.54], [-12.97, 0.12, 38.31], [-9.65, 1.76, 37.23], [-7.61, 9.04, 37.22], [-9.33, 9.02, 36.12], [-11.76, 1.96, 35.9], [-8.4, 5.17, 35.77], [-7.82, 1.92, 35.54], [-9.08, 7.19, 34.45], [-8.18, 3.62, 34.45], [-9.91, 3.6, 33.35], [-6.61, 3.78, 33.13], [-7.78, 10.6, 32.91], [-12.93, 0.15, 32.81], [-9.68, 1.76, 31.66], [-7.64, 9.0, 31.6], [-9.34, 8.92, 30.5], [-11.77, 1.92, 30.3], [-8.06, 5.35, 30.45], [-7.91, 2.07, 29.87], [-9.86, 6.58, 29.38], [-8.27, 3.93, 28.96], [-9.98, 4.19, 28.0], [-6.72, 3.98, 27.59]], "largest_force_eV_per_A": 0.034}, "notes_on_the_results": {"warnings": ["InPS₄'s bare levels, and so the dipole, are those of its partly filled plane, and may be far from a real surface's. So may the line-up, where the crystals hardly bond."]}, "run_times": ["structure search with the learned potential PET-MAD and D3 (350 atoms): 816 s on 16 vCPUs (AMD EPYC).", "r²SCAN+rVV10 potentials and edges of a bulk crystal in our DFT code, 2 runs (6 to 28 atoms): 9 to 11 s each on 16 vCPUs (AMD EPYC, Intel Xeon).", "HSE06 band edges of a bulk crystal in our DFT code (28 atoms): 9 s on 60 vCPUs (AMD EPYC).", "HSE06 band edges of a bulk crystal in our DFT code (6 atoms): 31 s on 16 vCPUs (Intel Xeon).", "r²SCAN+rVV10 relaxation of a slab in our DFT code (350 atoms): 1,031 s on 60 vCPUs (Intel Xeon).", "r²SCAN+rVV10 single point of a slab in our DFT code (350 atoms): 267 s on 60 vCPUs (Intel Xeon).", "r²SCAN+rVV10 relaxation of a slab in our DFT code, 2 runs (126 to 224 atoms): 155 to 489 s each on 16 vCPUs (Intel Xeon).", "r²SCAN+rVV10 single point of a slab in our DFT code, 2 runs (126 to 224 atoms): 77 to 231 s each on 16 vCPUs (Intel Xeon)."]}